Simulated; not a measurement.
{"formula": "FrRbAu4P2", "space_group": "I-4m2", "property": "band gap", "method": {"name": "HSE06, without phonons or spin–orbit coupling, but for the values that name the coupling", "program": "dft", "known_error": "In our tests on 150 semiconductors to which it gave 1 to 4 eV, HSE06 missed the measured gap by 0.3 eV on average, and was up to about 1 eV too narrow in ionic ones."}, "notes": ["The change that spin–orbit coupling makes to the gap is from HSE06 made self-consistent with it.", "In our tests on 16 gaps under 4 eV, HSE06 with the coupling was 0.2 eV narrower than measured on average, and it can be 1 eV narrower in an ionic crystal.", "The remaining notes are on the crystal's structure and ground state.", "Nearly all the compounds of Fr from which the hull is built are copies of like elements' compounds, so a missing competing phase is likelier than usual."], "structure": {"cell": {"a": 6.025, "c": 14.221}, "sites": [["Fr", "2a", 0, 0, 0], ["Rb", "2c", 0, 0.5, 0.25], ["Au", "8i", 0.2478, 0, 0.3737], ["P", "2b", 0, 0, 0.5], ["P", "2d", 0, 0.5, 0.75]], "relaxed_in": "r²SCAN+rVV10", "starting_structure": "a guess, made by putting other elements into another crystal's structure, with its cell estimated from like compounds, by learned potentials and a fit to DFT's volumes"}, "values": {"band_gap_eV": 1.58, "gap_type": "direct", "valence_top_at": "Γ", "conduction_bottom_at": "Γ", "least_direct_gap_eV": 1.58, "band_gap_with_spin_orbit_eV": 1.42, "least_direct_gap_with_spin_orbit_eV": 1.42}, "ground_state": {"method": "r²SCAN+rVV10", "program": "dft", "energy_above_hull_meV_per_atom": 16, "band_gap_eV": 1.25, "band_gap_with_spin_orbit_eV": 1.1, "magnetic_order": "none"}, "run_times": {"this_property": ["HSE06 single point with band energies (8 atoms, 75 k-points, bands at 8 k-points): 35 s on 32 vCPUs (AMD EPYC).", "HSE06 single point (8 atoms, 16 k-points): 12 s on 16 vCPUs (Intel Xeon).", "HSE06+SOC single point (8 atoms, 16 k-points): 84 s on 32 vCPUs (AMD EPYC).", "Together these used 67 vCPU-minutes."]}}